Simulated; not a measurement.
{"property": "segregation of a dopant, solute or vacancy to a planar fault", "host": "HfN", "host_structure": "rock-salt", "fault": "coherent twin boundary through the cations on (1 1 1)", "guest": "Ru on a site of Hf", "series": ["Guests on sites of Hf at the coherent twin boundary through the cations on (1 1 1) in rock-salt HfN"], "definition": "A segregation energy is that of the cell with the guest at a site, less that with it at the reference, 7.9 Å from the fault's middle. A negative one means that the fault binds the guest. The crystal is mirrored across the boundary.", "method": "r²SCAN, with plane waves and PAW, in a fixed periodic cell of 252 sites, in which the faults lie 18 Å apart and the guest 9.6 Å from its images. The learned potential PET-MAD, which knows no charge, relaxed 12 starts, with the guest or its neighbours pushed off each site. r²SCAN relaxed every atom, from each ideal site and from a form off it, keeping each start's symmetry. The plane waves faded out smoothly about a cutoff of 510 eV, with Gaussian smearing of 0.2 eV, and energies are taken to zero width. It was relaxed on 3×3×1 k-points, and its energy is on 8×8×2. The DFT code's search for lower electronic states ran on each final structure, on the coarser mesh, and included magnetic ones. PBEsol and RPBE repeated the main sites as single points on r²SCAN's structures, at 480 and 480 eV. The structures were scaled by 0.995 for PBEsol and 1.011 for RPBE, which brings the pure host to that functional's own volume. There is no spin–orbit coupling, and no vibration or temperature. Neighbours are listed out to 2.76 Å, or to 1.22 times the nearest one's distance if that is more. The guest was also pushed 0.3 Å and relaxed again, at the twin's own site along the normal and both ways in the plane, and at the farthest site along the normal.", "known_errors": "These segregation energies haven't been checked against measurements. Wider or longer cells, or denser k-meshes, moved the energies of ten substitutional solutes in nonmagnetic elemental metals by 0.005 eV (5%) on average, and at most by 0.02. Larger cells weren't tried in compounds. A search with three times the starts and no symmetry changed one of 13 cases drawn at random, none of them an interstitial, by over 0.01 eV. That was Ni in TiN, by 0.06, which can leave its site in several directions. A metal's expansion is an estimate, corrected by the finer mesh's stress and a guessed stiffness, and can differ by 0.05 Å from its relaxed structure's.", "doubts": ["Some of these results are doubtful; see the notes after them."], "segregation_energy_on_the_site_nearest_the_fault's_middle_eV": {"r2SCAN": -0.068, "PBEsol": -0.426, "RPBE": -0.206}, "agreement": "The methods agree on the sign. They span 0.358, or 153% of their mean size.", "sites": [{"height_ang": 0.0, "segregation_energy_eV": {"r2SCAN": -0.068, "PBEsol": -0.426, "RPBE": -0.206}, "r2SCAN": {"without_the_guest": {"neighbours_ang": "6 N at 2.313", "bader_charge_e": 1.76}, "neighbours_ang": "3 N at 2.138, 3 Hf at 2.648", "move_off_the_site_ang": 0.68, "bader_charge_e": -0.12, "segregation_on_the_coarser_mesh_eV": -0.126}}, {"height_ang": -2.65, "segregation_energy_eV": {"r2SCAN": 0.407, "PBEsol": 0.254, "RPBE": 0.316}, "r2SCAN": {"without_the_guest": {"neighbours_ang": "3 N at 2.235, 3 N at 2.255", "bader_charge_e": 2.11}, "neighbours_ang": "2 N at 2.051, 1 N at 2.361, 1 Hf at 2.521, 1 N at 2.703, 2 Hf at 2.736", "move_off_the_site_ang": 0.74, "bader_charge_e": -0.03, "segregation_on_the_coarser_mesh_eV": 0.416}}, {"height_ang": -5.28, "segregation_energy_eV": {"r2SCAN": -0.221}, "r2SCAN": {"without_the_guest": {"neighbours_ang": "3 N at 2.259, 3 N at 2.279", "bader_charge_e": 2.0}, "neighbours_ang": "2 N at 2.072, 1 N at 2.356, 1 Hf at 2.552, 2 Hf at 2.712, 1 N at 2.736", "move_off_the_site_ang": 0.72, "bader_charge_e": -0.09, "segregation_on_the_coarser_mesh_eV": -0.282}}, {"height_ang": -7.87, "role": "the reference", "stands_at_eV": 0.0, "r2SCAN": {"without_the_guest": {"neighbours_ang": "3 N at 2.257, 3 N at 2.265", "bader_charge_e": 2.03}, "neighbours_ang": "2 N at 2.048, 1 N at 2.518, 1 Hf at 2.526, 1 N at 2.572", "move_off_the_site_ang": 0.73, "bader_charge_e": -0.09}}], "change_in_the_fault's_energy_for_each_percent_of_those_sites_mJ_per_m2": {"about": "It's an estimate for dilute guests spread at random, with no segregation. One part sums the energies on the 3 atomic planes of Hf nearest the fault, and is uncertain by about 12.0, from the reference alone. The other is from the fault's own stress, as each per cent changes the lattice by +0.06%, taken as alike along all axes.", "r2SCAN": 17.2, "its_parts": {"from_the_sites": 13.5, "from_the_lattice": 3.7}}, "relaxation_volume_at_the_reference_from_the_cell's_pressure_r2SCAN_ang3": 4.2, "clean_fault_r2SCAN": {"energy_mJ_per_m2": -98.4, "expansion_along_the_normal_ang": 0.09, "volume_for_each_site_ang3": 11.64}, "perfect_crystal_r2SCAN": {"space_group": "Fm-3m (225)", "unstrained_cell_to_which_the_indices_refer": {"a_ang": 4.526, "b_ang": 4.526, "c_ang": 4.526, "alpha": 90.0, "beta": 90.0, "gamma": 90.0}, "bulk_modulus_at_fixed_shape_and_sites_GPa": 282}, "structures_r2SCAN": {"about": "The atoms are those nearest the guest, in Å from it, with z along the fault's normal.", "cell_ang": [[9.6, 0.0, 0.0], [-4.8, 8.314, 0.0], [0.0, 0.0, 36.737]], "at_a_height_of_0.0_ang": ["Ru 0.000 0.000 0.000", "N -1.744 -1.007 0.717", "N 0.000 2.014 0.717", "N 1.744 -1.007 0.717", "Hf 1.578 0.911 1.921", "Hf 0.000 -1.822 1.921", "Hf -1.578 0.911 1.921", "N -1.689 -0.975 -2.153", "N 0.000 1.951 -2.153", "N 1.689 -0.975 -2.153", "Hf 1.566 2.767 -0.700", "Hf -1.613 -2.740 -0.700", "Hf 3.179 -0.027 -0.700", "Hf 1.613 -2.740 -0.700", "Hf -3.179 -0.027 -0.700", "Hf -1.566 2.767 -0.700", "N 0.000 0.000 3.314", "Hf 1.562 0.902 -3.283", "Hf 0.000 -1.803 -3.283", "Hf -1.562 0.902 -3.283", "N 3.187 1.840 0.708", "N 0.000 -3.680 0.708", "N -3.187 1.840 0.708"], "at_the_reference": ["Ru 0.000 0.000 0.000", "N -1.793 -0.600 -0.789", "N 1.793 -0.600 -0.789", "N 0.000 2.415 -0.713", "Hf 0.000 -1.490 -2.040", "N 0.000 -1.518 2.076", "Hf 1.547 1.291 -1.944", "Hf -1.547 1.291 -1.944", "Hf -1.542 -2.301 0.618", "Hf 1.542 -2.301 0.618", "N 1.668 1.400 2.029", "N -1.668 1.400 2.029", "Hf 3.131 0.410 0.637", "Hf -3.131 0.410 0.637", "N 0.000 0.376 -3.365", "N 0.000 -3.350 -0.716", "Hf 1.570 3.113 0.634", "Hf -1.570 3.113 0.634", "Hf -1.574 -0.482 3.166", "Hf 1.574 -0.482 3.166", "Hf 0.000 2.233 3.179", "N 3.204 2.241 -0.699", "N -3.204 2.241 -0.699", "N 3.201 -1.456 1.910", "N -3.201 -1.456 1.910", "Hf 3.229 -1.482 -2.064", "Hf -3.229 -1.482 -2.064"]}, "notes_on_the_results": {"doubts": ["The two farthest sites differ by 0.221 eV, or 54% of the largest energy near the fault, so the reference is that uncertain.", "The guest lies 0.73 Å off its site at the reference, and not every direction was tried at each site. "]}, "run_times": ["r²SCAN relaxation of the perfect crystal, in the DFT code (2 atoms): 21 s on 8 vCPUs (AMD EPYC).", "a search of a boundary's structures on the learned potential PET-MAD (28 atoms): 53 s on 16 vCPUs (AMD EPYC).", "r²SCAN relaxation of a fault, with single points of it and of the perfect crystal, in the DFT code (28 atoms): 845 s on 16 vCPUs (AMD EPYC).", "a search of a guest's sites and forms on the learned potential PET-MAD (252 atoms): 165 s on 16 vCPUs (AMD EPYC).", "r²SCAN runs of the wide cell without a guest, in the DFT code, 2 runs (252 atoms): 198 to 1,404 s each on 16 vCPUs (AMD EPYC).", "r²SCAN relaxation and single point of a guest at one site, in the DFT code, 12 runs (252 atoms): 121 to 237 s each on one H100.", "PBEsol search for the perfect crystal's volume, in the DFT code (2 atoms): 9 s on 8 vCPUs (AMD EPYC).", "PBEsol single points on r²SCAN's structures, in the DFT code, 3 runs (252 atoms): 53 to 88 s each on one H100.", "RPBE search for the perfect crystal's volume, in the DFT code (2 atoms): 13 s on 8 vCPUs (AMD EPYC).", "RPBE single points on r²SCAN's structures, in the DFT code, 3 runs (252 atoms): 54 to 85 s each on one H100."]}